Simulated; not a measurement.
{"series": "Thermal ALD on TiN(100) from Ti(CH3)Cl3", "what_changes": "the co-reactant", "about": "These values are gathered from the members' own records, and the series may have further members that aren't given here. A pair of members is compared in the methods that have both. The methods disagree on it if two put it in opposite orders, each by more than any stated margin, and it's otherwise too close to tell if one is within that margin. Signs are counted likewise. A percentage is null where the mean size is within the margin. Agreement between methods doesn't show that they're right.", "quantities": [{"quantity": "the lowest temperature at which the film grows, limited or not, in K", "methods_and_checks": ["Our own mean-field simulations of thermal ALD on one face of the film, every 25 °C from 50 to 650 °C, with rate constants from plane-wave DFT: rev-vdW-DF2's structures and vibrations, and each functional's single points. Doses are 10 Pa of the precursor for 2 s and 100 Pa of each co-reactant for 10 s. optB88-vdW is close kin to rev-vdW-DF2, and RPBE has no dispersion, which can give a molecule a false barrier to landing. The model has only the film's own surface and buries free carbon only where a quantity says so, so it can miss the decomposition that ends a real window. It assumes that by-products never return, so that an uphill cycle can run, that a dose of Si or B limits itself, and that just one layer of a compound film can react in a cycle, and mixes freely. It also assumes that H and a co-reactant's own species don't crowd the precursor's, though in DFT's layers they do. Many windows rest on that, so a note gives rev-vdW-DF2's value with shared crowding where it differs. Each cycle has its own list of steps, whose choice can change a carbon-bearing precursor's growth hundreds of times, and decide whether there is any. A full layer can jam, since a step's products need their whole size in it, which can give a false lack of growth. Growth can be very sensitive to those sizes: making one residue 7% smaller cut one cycle's a hundredfold, and giving fragments that differ only in H their own sizes, in place of one, moved some onsets by over 200 K, in several functionals alike. Growth counts as the film's where it's near its composition, the precursor doesn't go on depositing with its residues, and no one foreign solid stays favoured, with over one atom a nm² of its foreign elements on the face, through all the doses (in unlimited growth, the precursor's) of the last cycle, or of most of the last ones where they swing. One usually is after some dose, so a real film may be impure. Growth doesn't count as self-limited where a longer dose of the precursor, or of a co-reactant with Al or Zn, was found to raise the deposit steeply, to several layers. All four functionals put every checked deposition from a halide, a carbonyl or RuO4 too far uphill, by about half of its enthalpy's mean size, so a lack of growth, or etching, may be false even where they agree. This model missed our pass mark against published processes (70% of each outcome right, and temperatures within 50 K, better than guessing their median and 75% in order). So did an earlier version, whose cases guided its changes. It ran at its own doses, on flat faces, and is fitted to no case, but wasn't built blind to any. Growth counted, self-limited or not, at any temperature that the paper tried, unless one foreign solid stayed favoured. The figures are rev-vdW-DF2's. Its new cases are too few for a pass. Of 6 processes that grew the metal, it grew it in 3, but all of those are just old cases with one more dose. In 6 that grew an oxide or a nitride, it grew no metal, but nothing else either. For 7 precursors, its temperatures of decomposition were a mean 219 K from the published ones (42% of the absolute temperature; +162 K with its sign), or 120 K (23%; +40 K) if their carbon can become graphite, against 85 K for guessing their median. Many of the published ones are only upper bounds, and one is disputed. On the old cases, which are no test of the changes, it grew the metal in 19 of the 24 that did (RPBE in 4, and rev-vdW-DF2 in 2 if every adsorbate crowds every other), and wrongly in 3 of the 11 that didn't. It was off by 78 K (16%; +58 K) in 18 lowest reported temperatures of growth, against 47 K for guessing, and by 267 K (50%; +255 K) in 8 of decomposition, or 126 K (24%; +37 K) with graphite, against 86 K. Temperatures outside 50 to 650 °C count as those ends, and without graphite 9 of the 15 precursors didn't decompose below 650 °C. Most of the processes that grew the metal burn the ligands of Ru, Rh or Ir, and none confirms the model's growth from a chloride, or of a silicide or an aluminide. The model also missed our pass mark on published processes for Co, Cu, Ni, Pt, W and four nitrides, with no silicide or aluminide among them. They were listed beforehand, but the model was then changed after runs on closely related cycles, and a few weren't calculated. In rev-vdW-DF2 it grew the metal in 13 of 15 that did (7 if every adsorbate crowds every other, and 4 in RPBE), though two of those were only a Cu precursor's own decomposition. The count stayed at 13 until more of nitrogen's steps were added, which made it 14, but that came after these results had been seen, so the gain is no test. It grew the metal in just 2 of 12 more that had been set aside as poorer tests. It grew a conducting nitride in 2 of 10 that did, and only from 450 °C. Of 28 that gave an oxide, another nitride or nothing, it wrongly grew the conductor in 11 (4 with that crowding), and nothing in 14. With O₂ or O₃ as the only co-reactant, all 12 processes of Co, Cu, Ni and W really gave oxides, but it gave the metal in 7. It was off by a mean 122 K (23% of the absolute temperature; +89 K with its sign) in 11 lowest reported temperatures of growth, most of all on the nitrides, against 79 K for guessing their median. In 11 temperatures of decomposition, many only bounds and none on Cu or Ni, it was off by 264 K (51%; +264 K), or 135 K (26%; +84 K) with graphite, against 66 K. Those figures count as 650 °C the 2 that didn't grow below that, and the 7 that didn't decompose (1 with graphite)."], "members": [{"member": "(CH3)2NNH2", "note": "None up to 923 K in RPBE. On a nitride the model has only some of the states through which a real cycle may run, and the metal has to lose its halogens and organic ligands before it joins the film. That can decide the outcome, so a lack of growth may be false. Any metal from the precursor by itself grows at this compound face's rates, though it would soon cover the face, so such growth may be false. The precursor's carbon has no sink in the model's main runs, so any that stays shuts the face, and limits the growth by assumption. A lack of deposition by the precursor alone, or a window's upper end, is therefore no sign that it's stable. In the other limit, if its carbon can also become graphite with no barrier, which may be too easy, the precursor alone first goes on depositing at 425 °C in rev-vdW-DF2. Only bare C atoms and chains become graphite, so any other fragments can jam the face, and delay that by over 100 K.", "rev-vdW-DF2": 623.0, "r²SCAN+rVV10": 723.0, "optB88-vdW": 623.0}, {"member": "(CH3)3CNH2", "note": "None up to 923 K in rev-vdW-DF2 and RPBE. The cycles already deposit from 673 K in optB88-vdW (solid C), and only the favouring of that solid keeps this from counting. How much of it would form wasn't calculated. On a nitride the model has only some of the states through which a real cycle may run, and the metal has to lose its halogens and organic ligands before it joins the film. That can decide the outcome, so a lack of growth may be false. In rev-vdW-DF2 a deposit of another composition grows at 400 to 650 °C, which doesn't count as the film. At 400 °C the solids gain 0.17 N for each Ti. Any metal from the precursor by itself grows at this compound face's rates, though it would soon cover the face, so such growth may be false. The precursor's carbon has no sink in the model's main runs, so any that stays shuts the face, and limits the growth by assumption. A lack of deposition by the precursor alone, or a window's upper end, is therefore no sign that it's stable. In the other limit, if its carbon can also become graphite with no barrier, which may be too easy, the precursor alone first goes on depositing at 425 °C in rev-vdW-DF2. Only bare C atoms and chains become graphite, so any other fragments can jam the face, and delay that by over 100 K.", "r²SCAN+rVV10": 723.0, "optB88-vdW": 698.0}, {"member": "H2 and then NH3", "note": "With shared crowding, 598 K. On a nitride the model has only some of the states through which a real cycle may run, and the metal has to lose its halogens and organic ligands before it joins the film. That can decide the outcome, so a lack of growth may be false. In rev-vdW-DF2 a deposit of another composition grows at 650 °C, which doesn't count as the film. At 650 °C the solids gain 0.57 N for each Ti. Any metal from the precursor by itself grows at this compound face's rates, though it would soon cover the face, so such growth may be false. The precursor's carbon has no sink in the model's main runs, so any that stays shuts the face, and limits the growth by assumption. A lack of deposition by the precursor alone, or a window's upper end, is therefore no sign that it's stable. In the other limit, if its carbon can also become graphite with no barrier, which may be too easy, the precursor alone first goes on depositing at 425 °C in rev-vdW-DF2. Only bare C atoms and chains become graphite, so any other fragments can jam the face, and delay that by over 100 K.", "rev-vdW-DF2": 623.0, "r²SCAN+rVV10": 723.0, "optB88-vdW": 623.0, "RPBE": 923.0}, {"member": "N2H4", "note": "With shared crowding, 623 K. At 400 °C rev-vdW-DF2 favours solid C after Ti(CH3)Cl3, by 1.55 eV an atom. The model keeps such atoms on top, for another dose to remove, so a real film may be less pure, or that solid. On a nitride the model has only some of the states through which a real cycle may run, and the metal has to lose its halogens and organic ligands before it joins the film. That can decide the outcome, so a lack of growth may be false. Any metal from the precursor by itself grows at this compound face's rates, though it would soon cover the face, so such growth may be false. The precursor's carbon has no sink in the model's main runs, so any that stays shuts the face, and limits the growth by assumption. A lack of deposition by the precursor alone, or a window's upper end, is therefore no sign that it's stable. In the other limit, if its carbon can also become graphite with no barrier, which may be too easy, the precursor alone first goes on depositing at 425 °C in rev-vdW-DF2. Only bare C atoms and chains become graphite, so any other fragments can jam the face, and delay that by over 100 K.", "rev-vdW-DF2": 648.0, "r²SCAN+rVV10": 748.0, "optB88-vdW": 648.0, "RPBE": 873.0}, {"member": "NH3", "note": "With shared crowding, 623 K. At 400 °C rev-vdW-DF2 favours solid C after Ti(CH3)Cl3, by 1.55 eV an atom. The model keeps such atoms on top, for another dose to remove, so a real film may be less pure, or that solid. On a nitride the model has only some of the states through which a real cycle may run, and the metal has to lose its halogens and organic ligands before it joins the film. That can decide the outcome, so a lack of growth may be false. In rev-vdW-DF2 a deposit of another composition grows at 650 °C, which doesn't count as the film. At 650 °C the solids gain 0.57 N for each Ti. Any metal from the precursor by itself grows at this compound face's rates, though it would soon cover the face, so such growth may be false. The precursor's carbon has no sink in the model's main runs, so any that stays shuts the face, and limits the growth by assumption. A lack of deposition by the precursor alone, or a window's upper end, is therefore no sign that it's stable. In the other limit, if its carbon can also become graphite with no barrier, which may be too easy, the precursor alone first goes on depositing at 425 °C in rev-vdW-DF2. Only bare C atoms and chains become graphite, so any other fragments can jam the face, and delay that by over 100 K.", "rev-vdW-DF2": 648.0, "r²SCAN+rVV10": 748.0, "optB88-vdW": 623.0, "RPBE": 898.0}, {"member": "NH3 and then H2", "note": "With shared crowding, 598 K. On a nitride the model has only some of the states through which a real cycle may run, and the metal has to lose its halogens and organic ligands before it joins the film. That can decide the outcome, so a lack of growth may be false. In rev-vdW-DF2 a deposit of another composition grows at 650 °C, which doesn't count as the film. At 650 °C the solids gain 0.57 N for each Ti. Any metal from the precursor by itself grows at this compound face's rates, though it would soon cover the face, so such growth may be false. The precursor's carbon has no sink in the model's main runs, so any that stays shuts the face, and limits the growth by assumption. A lack of deposition by the precursor alone, or a window's upper end, is therefore no sign that it's stable. In the other limit, if its carbon can also become graphite with no barrier, which may be too easy, the precursor alone first goes on depositing at 425 °C in rev-vdW-DF2. Only bare C atoms and chains become graphite, so any other fragments can jam the face, and delay that by over 100 K.", "rev-vdW-DF2": 623.0, "r²SCAN+rVV10": 698.0, "optB88-vdW": 623.0, "RPBE": 898.0}], "agreement": {"margin": 25.0, "all methods but RPBE": {"on_each_member's_sign": {"agree": 6, "disagree": 0}, "on_each_pair's_order": {"agree": 0, "disagree": 0, "too_close_to_tell": 15}}, "all methods": {"on_each_member's_sign": {"agree": 6, "disagree": 0}, "on_each_pair's_order": {"agree": 0, "disagree": 0, "too_close_to_tell": 15}}, "optB88-vdW against r²SCAN+rVV10": {"on_each_member's_sign": {"agree": 6, "disagree": 0}, "on_each_pair's_order": {"agree": 0, "disagree": 0, "too_close_to_tell": 15}, "mean_difference": -87.5, "mean_absolute_difference_as_percent_of_the_mean_size": 12.0, "mean_absolute_difference_in_changes_between_members_as_percent_of_their_mean_size": null}, "rev-vdW-DF2 against r²SCAN+rVV10": {"on_each_member's_sign": {"agree": 5, "disagree": 0}, "on_each_pair's_order": {"agree": 0, "disagree": 0, "too_close_to_tell": 10}, "mean_difference": -95.0, "mean_absolute_difference_as_percent_of_the_mean_size": 13.0, "mean_absolute_difference_in_changes_between_members_as_percent_of_their_mean_size": null}, "RPBE against r²SCAN+rVV10": {"on_each_member's_sign": {"agree": 4, "disagree": 0}, "on_each_pair's_order": {"agree": 0, "disagree": 0, "too_close_to_tell": 6}, "mean_difference": 169.0, "mean_absolute_difference_as_percent_of_the_mean_size": 23.1, "mean_absolute_difference_in_changes_between_members_as_percent_of_their_mean_size": 157.1}}}, {"quantity": "the width of the film's window of self-limited growth up to 400 °C, in K (25 for each temperature in it)", "methods_and_checks": ["Our own mean-field simulations of thermal ALD on one face of the film, every 25 °C from 50 to 650 °C, with rate constants from plane-wave DFT: rev-vdW-DF2's structures and vibrations, and each functional's single points. Doses are 10 Pa of the precursor for 2 s and 100 Pa of each co-reactant for 10 s. optB88-vdW is close kin to rev-vdW-DF2, and RPBE has no dispersion, which can give a molecule a false barrier to landing. The model has only the film's own surface and buries free carbon only where a quantity says so, so it can miss the decomposition that ends a real window. It assumes that by-products never return, so that an uphill cycle can run, that a dose of Si or B limits itself, and that just one layer of a compound film can react in a cycle, and mixes freely. It also assumes that H and a co-reactant's own species don't crowd the precursor's, though in DFT's layers they do. Many windows rest on that, so a note gives rev-vdW-DF2's value with shared crowding where it differs. Each cycle has its own list of steps, whose choice can change a carbon-bearing precursor's growth hundreds of times, and decide whether there is any. A full layer can jam, since a step's products need their whole size in it, which can give a false lack of growth. Growth can be very sensitive to those sizes: making one residue 7% smaller cut one cycle's a hundredfold, and giving fragments that differ only in H their own sizes, in place of one, moved some onsets by over 200 K, in several functionals alike. Growth counts as the film's where it's near its composition, the precursor doesn't go on depositing with its residues, and no one foreign solid stays favoured, with over one atom a nm² of its foreign elements on the face, through all the doses (in unlimited growth, the precursor's) of the last cycle, or of most of the last ones where they swing. One usually is after some dose, so a real film may be impure. Growth doesn't count as self-limited where a longer dose of the precursor, or of a co-reactant with Al or Zn, was found to raise the deposit steeply, to several layers. All four functionals put every checked deposition from a halide, a carbonyl or RuO4 too far uphill, by about half of its enthalpy's mean size, so a lack of growth, or etching, may be false even where they agree. This model missed our pass mark against published processes (70% of each outcome right, and temperatures within 50 K, better than guessing their median and 75% in order). So did an earlier version, whose cases guided its changes. It ran at its own doses, on flat faces, and is fitted to no case, but wasn't built blind to any. Growth counted, self-limited or not, at any temperature that the paper tried, unless one foreign solid stayed favoured. The figures are rev-vdW-DF2's. Its new cases are too few for a pass. Of 6 processes that grew the metal, it grew it in 3, but all of those are just old cases with one more dose. In 6 that grew an oxide or a nitride, it grew no metal, but nothing else either. For 7 precursors, its temperatures of decomposition were a mean 219 K from the published ones (42% of the absolute temperature; +162 K with its sign), or 120 K (23%; +40 K) if their carbon can become graphite, against 85 K for guessing their median. Many of the published ones are only upper bounds, and one is disputed. On the old cases, which are no test of the changes, it grew the metal in 19 of the 24 that did (RPBE in 4, and rev-vdW-DF2 in 2 if every adsorbate crowds every other), and wrongly in 3 of the 11 that didn't. It was off by 78 K (16%; +58 K) in 18 lowest reported temperatures of growth, against 47 K for guessing, and by 267 K (50%; +255 K) in 8 of decomposition, or 126 K (24%; +37 K) with graphite, against 86 K. Temperatures outside 50 to 650 °C count as those ends, and without graphite 9 of the 15 precursors didn't decompose below 650 °C. Most of the processes that grew the metal burn the ligands of Ru, Rh or Ir, and none confirms the model's growth from a chloride, or of a silicide or an aluminide. The model also missed our pass mark on published processes for Co, Cu, Ni, Pt, W and four nitrides, with no silicide or aluminide among them. They were listed beforehand, but the model was then changed after runs on closely related cycles, and a few weren't calculated. In rev-vdW-DF2 it grew the metal in 13 of 15 that did (7 if every adsorbate crowds every other, and 4 in RPBE), though two of those were only a Cu precursor's own decomposition. The count stayed at 13 until more of nitrogen's steps were added, which made it 14, but that came after these results had been seen, so the gain is no test. It grew the metal in just 2 of 12 more that had been set aside as poorer tests. It grew a conducting nitride in 2 of 10 that did, and only from 450 °C. Of 28 that gave an oxide, another nitride or nothing, it wrongly grew the conductor in 11 (4 with that crowding), and nothing in 14. With O₂ or O₃ as the only co-reactant, all 12 processes of Co, Cu, Ni and W really gave oxides, but it gave the metal in 7. It was off by a mean 122 K (23% of the absolute temperature; +89 K with its sign) in 11 lowest reported temperatures of growth, most of all on the nitrides, against 79 K for guessing their median. In 11 temperatures of decomposition, many only bounds and none on Cu or Ni, it was off by 264 K (51%; +264 K), or 135 K (26%; +84 K) with graphite, against 66 K. Those figures count as 650 °C the 2 that didn't grow below that, and the 7 that didn't decompose (1 with graphite)."], "members": [{"member": "(CH3)2NNH2", "note": "On a nitride the model has only some of the states through which a real cycle may run, and the metal has to lose its halogens and organic ligands before it joins the film. That can decide the outcome, so a lack of growth may be false. Any metal from the precursor by itself grows at this compound face's rates, though it would soon cover the face, so such growth may be false. The precursor's carbon has no sink in the model's main runs, so any that stays shuts the face, and limits the growth by assumption. A lack of deposition by the precursor alone, or a window's upper end, is therefore no sign that it's stable. In the other limit, if its carbon can also become graphite with no barrier, which may be too easy, the precursor alone first goes on depositing at 425 °C in rev-vdW-DF2. Only bare C atoms and chains become graphite, so any other fragments can jam the face, and delay that by over 100 K.", "rev-vdW-DF2": 75.0, "r²SCAN+rVV10": 0.0, "optB88-vdW": 75.0, "RPBE": 0.0}, {"member": "(CH3)3CNH2", "note": "On a nitride the model has only some of the states through which a real cycle may run, and the metal has to lose its halogens and organic ligands before it joins the film. That can decide the outcome, so a lack of growth may be false. In rev-vdW-DF2 a deposit of another composition grows at 400 to 650 °C, which doesn't count as the film. At 400 °C the solids gain 0.17 N for each Ti. Any metal from the precursor by itself grows at this compound face's rates, though it would soon cover the face, so such growth may be false. The precursor's carbon has no sink in the model's main runs, so any that stays shuts the face, and limits the growth by assumption. A lack of deposition by the precursor alone, or a window's upper end, is therefore no sign that it's stable. In the other limit, if its carbon can also become graphite with no barrier, which may be too easy, the precursor alone first goes on depositing at 425 °C in rev-vdW-DF2. Only bare C atoms and chains become graphite, so any other fragments can jam the face, and delay that by over 100 K.", "rev-vdW-DF2": 0.0, "r²SCAN+rVV10": 0.0, "optB88-vdW": 0.0, "RPBE": 0.0}, {"member": "H2 and then NH3", "note": "With shared crowding, 100 K. On a nitride the model has only some of the states through which a real cycle may run, and the metal has to lose its halogens and organic ligands before it joins the film. That can decide the outcome, so a lack of growth may be false. In rev-vdW-DF2 a deposit of another composition grows at 650 °C, which doesn't count as the film. At 650 °C the solids gain 0.57 N for each Ti. Any metal from the precursor by itself grows at this compound face's rates, though it would soon cover the face, so such growth may be false. The precursor's carbon has no sink in the model's main runs, so any that stays shuts the face, and limits the growth by assumption. A lack of deposition by the precursor alone, or a window's upper end, is therefore no sign that it's stable. In the other limit, if its carbon can also become graphite with no barrier, which may be too easy, the precursor alone first goes on depositing at 425 °C in rev-vdW-DF2. Only bare C atoms and chains become graphite, so any other fragments can jam the face, and delay that by over 100 K.", "rev-vdW-DF2": 75.0, "r²SCAN+rVV10": 0.0, "optB88-vdW": 75.0, "RPBE": 0.0}, {"member": "N2H4", "note": "At 400 °C rev-vdW-DF2 favours solid C after Ti(CH3)Cl3, by 1.55 eV an atom. The model keeps such atoms on top, for another dose to remove, so a real film may be less pure, or that solid. On a nitride the model has only some of the states through which a real cycle may run, and the metal has to lose its halogens and organic ligands before it joins the film. That can decide the outcome, so a lack of growth may be false. Any metal from the precursor by itself grows at this compound face's rates, though it would soon cover the face, so such growth may be false. The precursor's carbon has no sink in the model's main runs, so any that stays shuts the face, and limits the growth by assumption. A lack of deposition by the precursor alone, or a window's upper end, is therefore no sign that it's stable. In the other limit, if its carbon can also become graphite with no barrier, which may be too easy, the precursor alone first goes on depositing at 425 °C in rev-vdW-DF2. Only bare C atoms and chains become graphite, so any other fragments can jam the face, and delay that by over 100 K.", "r²SCAN+rVV10": 0.0, "RPBE": 0.0}, {"member": "NH3", "note": "At 400 °C rev-vdW-DF2 favours solid C after Ti(CH3)Cl3, by 1.55 eV an atom. The model keeps such atoms on top, for another dose to remove, so a real film may be less pure, or that solid. On a nitride the model has only some of the states through which a real cycle may run, and the metal has to lose its halogens and organic ligands before it joins the film. That can decide the outcome, so a lack of growth may be false. In rev-vdW-DF2 a deposit of another composition grows at 650 °C, which doesn't count as the film. At 650 °C the solids gain 0.57 N for each Ti. Any metal from the precursor by itself grows at this compound face's rates, though it would soon cover the face, so such growth may be false. The precursor's carbon has no sink in the model's main runs, so any that stays shuts the face, and limits the growth by assumption. A lack of deposition by the precursor alone, or a window's upper end, is therefore no sign that it's stable. In the other limit, if its carbon can also become graphite with no barrier, which may be too easy, the precursor alone first goes on depositing at 425 °C in rev-vdW-DF2. Only bare C atoms and chains become graphite, so any other fragments can jam the face, and delay that by over 100 K.", "r²SCAN+rVV10": 0.0, "optB88-vdW": 75.0, "RPBE": 0.0}, {"member": "NH3 and then H2", "note": "With shared crowding, 100 K. On a nitride the model has only some of the states through which a real cycle may run, and the metal has to lose its halogens and organic ligands before it joins the film. That can decide the outcome, so a lack of growth may be false. In rev-vdW-DF2 a deposit of another composition grows at 650 °C, which doesn't count as the film. At 650 °C the solids gain 0.57 N for each Ti. Any metal from the precursor by itself grows at this compound face's rates, though it would soon cover the face, so such growth may be false. The precursor's carbon has no sink in the model's main runs, so any that stays shuts the face, and limits the growth by assumption. A lack of deposition by the precursor alone, or a window's upper end, is therefore no sign that it's stable. In the other limit, if its carbon can also become graphite with no barrier, which may be too easy, the precursor alone first goes on depositing at 425 °C in rev-vdW-DF2. Only bare C atoms and chains become graphite, so any other fragments can jam the face, and delay that by over 100 K.", "rev-vdW-DF2": 75.0, "r²SCAN+rVV10": 0.0, "optB88-vdW": 75.0, "RPBE": 0.0}]}]}